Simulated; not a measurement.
{"formula": "Mg2Nb2O7", "space_group": "P-1", "property": "Bader charges", "method": {"name": "r²SCAN, with Bader's analysis of the density", "program": "our DFT code", "known_error": "In our tests on over 100 crystals, our DFT code's and VASP's mean charges of an element differed by 0.01 e in the median, and by about 0.3 e at most, in perchlorates, where our DFT code's match a calculation with all the electrons."}, "notes": ["Sites are numbered by element in the order of the structure's list, and are given only where an element's atoms differ by 0.05 e or more.", "A Bader charge is not an oxidation state: in a salt it's usually smaller, and in an alloy it also counts how the atoms share the space.", "Our own script averages the atoms' charges, and gives any maximum of the density on a bond between two like atoms of a non-metal or metalloid to those atoms.", "The remaining notes are on the crystal's structure and ground state.", "In a wide-gap oxide of Ti, V, Nb, Ta, Mo or W, the gap in r²SCAN is typically 0 to 15% below the measured edge of absorption, by our tests."], "caution": "The crystal's structure or ground state is in some doubt; see the notes after the results.", "structure": {"cell": {"a": 5.276, "b": 5.391, "c": 10.373, "alpha": 103.7, "beta": 95.19, "gamma": 100.25}, "sites": [["Mg", "2i", 0.0057, 0.2912, 0.0861], ["Mg", "2i", 0.0092, 0.2887, 0.5722], ["Nb", "2i", 0.3737, 0.3167, 0.8563], ["Nb", "2i", 0.4283, 0.2435, 0.3625], ["O", "2i", 0.1462, 0.4675, 0.7615], ["O", "2i", 0.1606, 0.0787, 0.9183], ["O", "2i", 0.1466, 0.0655, 0.4165], ["O", "2i", 0.2765, 0.5653, 0.5042], ["O", "2i", 0.291, 0.5966, 0.0227], ["O", "2i", 0.3356, 0.3664, 0.2194], ["O", "2i", 0.4418, 0.0598, 0.7056]], "relaxed_in": "r²SCAN", "starting_structure": "a guess, made by putting other elements into another crystal's structure, and relaxing or resizing it with learned potentials"}, "values": {"mean_charges_e": {"Mg": 1.77, "Nb": 2.82, "O": -1.31}, "charges_of_unlike_sites_e": {"O1": -1.36, "O2": -1.28, "O3": -1.31, "O4": -1.41, "O5": -1.37, "O6": -1.25, "O7": -1.2}, "mean_basin_volumes_Å3": {"Mg": 4.9, "Nb": 9.9, "O": 15.7}}, "ground_state": {"method": "r²SCAN", "program": "our DFT code", "energy_above_hull_meV_per_atom": 45, "magnetic_order": "none"}, "notes_on_the_results": {"notes": ["The remaining notes are on the crystal's structure and ground state.", "The crystal's relaxation moved far from the starting structure."]}, "run_times": {"this_property": ["Our DFT code, r²SCAN single point with Bader charges (22 atoms, 160 k-points): 14 s on 16 vCPUs (AMD EPYC)."]}}